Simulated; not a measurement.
{"series": "Paramagnetic pairs with an interstitial O in hexagonal La₂O₃, at the charge 0", "what_changes": "its partner (a small v is a vacancy)", "about": "These values are gathered from the members' own records, and the series may have further members that aren't given here. A pair of members is compared in the methods that have both. The methods disagree on it if two put it in opposite orders, each by more than any stated margin, and it's otherwise too close to tell if one is within that margin. Signs are counted likewise. A percentage is null where the mean size is within the margin. Agreement between methods doesn't show that they're right.", "quantities": [{"quantity": "the principal hyperfine coupling of ¹³⁹La, for the shell and along the axis where it's largest in HSE06, in MHz", "methods_and_checks": ["These are calculated by DFT in VASP, in HSE06, a dielectric-dependent PBE0, r²SCAN and PBEsol, all at HSE06's static structure, with no spin–orbit coupling. Even in the hybrids, a small isotropic part can be off by tens of per cent or more for that reason, as each record's tests on radicals show. Each cell has one k-point. For the same spin density a coupling goes as 1/S. Against measured couplings, HSE06's median error in size was 7% for nuclei other than transition-metal guests' own, which passed our check, and 39% for those, which missed it: d³ and d⁵ ions were too small, and the d⁷ and d⁸ ions of Co, Ni and Cu too large."], "members": [{"member": "Ge_La, S = 1/2", "note": "never the lowest charge", "HSE06": 125.0, "DD-PBE0": 124.0, "r²SCAN": 141.0, "PBEsol": 119.0}, {"member": "H_i, S = 1/2", "note": "never the lowest charge", "HSE06": 209.0, "DD-PBE0": 209.0, "r²SCAN": 218.0}, {"member": "Hf_La, S = 1/2", "note": "never the lowest charge", "HSE06": 105.0, "DD-PBE0": 105.0, "r²SCAN": 120.0, "PBEsol": 107.0}, {"member": "Si_La, S = 1/2", "note": "never the lowest charge", "HSE06": 132.0, "DD-PBE0": 132.0, "r²SCAN": 148.0, "PBEsol": 126.0}, {"member": "Zr_La, S = 1/2", "note": "a small coupling of Zr is rough; never the lowest charge", "HSE06": 104.0, "DD-PBE0": 104.0, "r²SCAN": 118.0, "PBEsol": 105.0}]}, {"quantity": "the principal hyperfine coupling of ¹⁷O, for the shell and along the axis where it's largest in HSE06, in MHz", "methods_and_checks": ["These are calculated by DFT in VASP, in HSE06, a dielectric-dependent PBE0, r²SCAN and PBEsol, all at HSE06's static structure, with no spin–orbit coupling. Even in the hybrids, a small isotropic part can be off by tens of per cent or more for that reason, as each record's tests on radicals show. Each cell has one k-point. For the same spin density a coupling goes as 1/S. Against measured couplings, HSE06's median error in size was 7% for nuclei other than transition-metal guests' own, which passed our check, and 39% for those, which missed it: d³ and d⁵ ions were too small, and the d⁷ and d⁸ ions of Co, Ni and Cu too large."], "members": [{"member": "Ge_La, S = 1/2", "note": "never the lowest charge", "HSE06": -263.0, "DD-PBE0": -258.0, "r²SCAN": -275.0, "PBEsol": -204.0}, {"member": "H_i, S = 1/2", "note": "never the lowest charge", "HSE06": -263.0, "DD-PBE0": -258.0, "r²SCAN": -277.0, "PBEsol": -218.0}, {"member": "Hf_La, S = 1/2", "note": "never the lowest charge", "HSE06": -255.0, "DD-PBE0": -251.0, "r²SCAN": -265.0, "PBEsol": -206.0}, {"member": "Si_La, S = 1/2", "note": "never the lowest charge", "HSE06": -257.0, "DD-PBE0": -252.0, "r²SCAN": -267.0, "PBEsol": -200.0}, {"member": "Zr_La, S = 1/2", "note": "a small coupling of Zr is rough; never the lowest charge", "HSE06": -259.0, "DD-PBE0": -254.0, "r²SCAN": -269.0, "PBEsol": -209.0}], "agreement": {"margin": 1.0, "all methods": {"on_each_member's_sign": {"agree": 5, "disagree": 0}, "on_each_pair's_order": {"agree": 6, "disagree": 3, "too_close_to_tell": 1}}, "DD-PBE0 against HSE06": {"on_each_member's_sign": {"agree": 5, "disagree": 0}, "on_each_pair's_order": {"agree": 8, "disagree": 0, "too_close_to_tell": 2}, "mean_difference": 4.8, "mean_absolute_difference_as_percent_of_the_mean_size": 1.9, "mean_absolute_difference_in_changes_between_members_as_percent_of_their_mean_size": 9.1}, "r²SCAN against HSE06": {"on_each_member's_sign": {"agree": 5, "disagree": 0}, "on_each_pair's_order": {"agree": 9, "disagree": 0, "too_close_to_tell": 1}, "mean_difference": -11.2, "mean_absolute_difference_as_percent_of_the_mean_size": 4.3, "mean_absolute_difference_in_changes_between_members_as_percent_of_their_mean_size": 45.5}, "PBEsol against HSE06": {"on_each_member's_sign": {"agree": 5, "disagree": 0}, "on_each_pair's_order": {"agree": 6, "disagree": 3, "too_close_to_tell": 1}, "mean_difference": 52.0, "mean_absolute_difference_as_percent_of_the_mean_size": 20.0, "mean_absolute_difference_in_changes_between_members_as_percent_of_their_mean_size": 163.6}}}]}